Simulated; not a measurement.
{"series": "Selective deposition: each precursor on a layer of PhPO₃H₂ [phenylphosphonic acid] on bare Mo(110)", "what_changes": "the precursor", "about": "These values are gathered from the members' own records, and the series may have further members that aren't given here. A pair of members is compared in the methods that have both. The methods disagree on it if two put it in opposite orders, each by more than any stated margin, and it's otherwise too close to tell if one is within that margin. Signs are counted likewise. A percentage is null where the mean size is within the margin. Agreement between methods doesn't show that they're right.", "quantities": [{"quantity": "the whole precursor's adsorption energy on the full layer, in eV", "methods_and_checks": ["Plane-wave PAW DFT on slabs in the DFT code. Learned potentials proposed the structures, r²SCAN+rVV10 converged them, and any other method is a single point on those. Energies have no zero-point terms. Each member has the fastest of its searched reactions, by transition-state theory at 250 °C and 10 Pa, so the sort can change along the series. A product can fall back until its by-product leaves, or until a further step uses it up, which is assumed to take a second. An H atom that splits off an arriving molecule on a metal is assumed not to return. The layer is one packing in a small periodic cell, on an ideal slab, and a missing molecule repeats in every cell. A real layer has a range of gaps, and boundaries and dirt, and can spread aside to make room. A co-reactant can also change it, as by hydrolysing a silane's remaining ligands. So these numbers don't say whether a real film grows. No barrier in a layer has been checked against a measurement. Forty cases on layers were searched again, from another seed and with twice the effort. In r²SCAN+rVV10, 76 bound states moved by 0.06 eV on average (5% of the binding), and three were lower by 0.2 to 0.9 eV. 126 reactions' tops moved by 0.15 eV (13% of their mean distance from the gas's level): 12 were lower by 0.2 to 1.3 eV, and 14 higher by 0.2 to 1.0. So the fastest rate at 250 °C moved over a hundredfold on 17 of 75 faces. Both searches share their potentials and their rules for sites, and can miss the same path. These are calculated steps on ideal slabs, and no forecast of whether or where a film grows, even where the methods agree. A rule that we built on such steps called 22 of 50 published cases of selective deposition rightly (44%), where always saying “no selectivity” gets 25."], "members": [{"member": "MoCl₅ [molybdenum pentachloride]", "note": "It's held by a transfer of charge, with no bond, and so this depends on its coverage.", "r²SCAN+rVV10": -2.85, "rev-vdW-DF2": -2.3, "optB88-vdW": -2.57}, {"member": "MoO₂Cl₂ [dichlorodioxomolybdenum]", "r²SCAN+rVV10": -2.62, "rev-vdW-DF2": -2.06, "optB88-vdW": -2.31}], "agreement": {"margin": 0.1, "all methods": {"on_each_member's_sign": {"agree": 2, "disagree": 0}, "on_each_pair's_order": {"agree": 1, "disagree": 0}}, "rev-vdW-DF2 against r²SCAN+rVV10": {"on_each_member's_sign": {"agree": 2, "disagree": 0}, "on_each_pair's_order": {"agree": 1, "disagree": 0}, "mean_difference": 0.555, "mean_absolute_difference_as_percent_of_the_mean_size": 20.3, "mean_absolute_difference_in_changes_between_members_as_percent_of_their_mean_size": 4.3}, "optB88-vdW against r²SCAN+rVV10": {"on_each_member's_sign": {"agree": 2, "disagree": 0}, "on_each_pair's_order": {"agree": 1, "disagree": 0}, "mean_difference": 0.295, "mean_absolute_difference_as_percent_of_the_mean_size": 10.8, "mean_absolute_difference_in_changes_between_members_as_percent_of_their_mean_size": 13.0}}}, {"quantity": "the energy of the fastest reaction's top on the full layer, from the reactants, in eV", "methods_and_checks": ["Plane-wave PAW DFT on slabs in the DFT code. Learned potentials proposed the structures, r²SCAN+rVV10 converged them, and any other method is a single point on those. Energies have no zero-point terms. Each member has the fastest of its searched reactions, by transition-state theory at 250 °C and 10 Pa, so the sort can change along the series. A product can fall back until its by-product leaves, or until a further step uses it up, which is assumed to take a second. An H atom that splits off an arriving molecule on a metal is assumed not to return. The layer is one packing in a small periodic cell, on an ideal slab, and a missing molecule repeats in every cell. A real layer has a range of gaps, and boundaries and dirt, and can spread aside to make room. A co-reactant can also change it, as by hydrolysing a silane's remaining ligands. So these numbers don't say whether a real film grows. No barrier in a layer has been checked against a measurement. Forty cases on layers were searched again, from another seed and with twice the effort. In r²SCAN+rVV10, 76 bound states moved by 0.06 eV on average (5% of the binding), and three were lower by 0.2 to 0.9 eV. 126 reactions' tops moved by 0.15 eV (13% of their mean distance from the gas's level): 12 were lower by 0.2 to 1.3 eV, and 14 higher by 0.2 to 1.0. So the fastest rate at 250 °C moved over a hundredfold on 17 of 75 faces. Both searches share their potentials and their rules for sites, and can miss the same path. These are calculated steps on ideal slabs, and no forecast of whether or where a film grows, even where the methods agree. A rule that we built on such steps called 22 of 50 published cases of selective deposition rightly (44%), where always saying “no selectivity” gets 25."], "members": [{"member": "MoCl₅ [molybdenum pentachloride]", "note": "MoCl₅ → MoCl₄* + Cl*, where the product has changes beyond this equation (1 more Cl parted from the Mo). Its top is a constrained structure, and no saddle. Somewhere on its path inhibitors have moved across the face, with no barrier calculated for that. Somewhere on its path other bonds changed too, or an inhibitor was pushed up.", "r²SCAN+rVV10": -1.57, "rev-vdW-DF2": -0.95, "optB88-vdW": -1.4}, {"member": "MoO₂Cl₂ [dichlorodioxomolybdenum]", "note": "MoO₂Cl₂ → MoO₂Cl* + Cl*, where the product has changes beyond this equation (1 O–H bond formed with the surface's H). Somewhere on its path other bonds changed too, or an inhibitor was pushed up.", "r²SCAN+rVV10": -1.7, "rev-vdW-DF2": -1.23, "optB88-vdW": -1.21}], "agreement": {"margin": 0.1, "all methods": {"on_each_member's_sign": {"agree": 2, "disagree": 0}, "on_each_pair's_order": {"agree": 0, "disagree": 1}}, "rev-vdW-DF2 against r²SCAN+rVV10": {"on_each_member's_sign": {"agree": 2, "disagree": 0}, "on_each_pair's_order": {"agree": 1, "disagree": 0}, "mean_difference": 0.545, "mean_absolute_difference_as_percent_of_the_mean_size": 33.3, "mean_absolute_difference_in_changes_between_members_as_percent_of_their_mean_size": 115.4}, "optB88-vdW against r²SCAN+rVV10": {"on_each_member's_sign": {"agree": 2, "disagree": 0}, "on_each_pair's_order": {"agree": 0, "disagree": 1}, "mean_difference": 0.33, "mean_absolute_difference_as_percent_of_the_mean_size": 20.2, "mean_absolute_difference_in_changes_between_members_as_percent_of_their_mean_size": 246.2}}}]}